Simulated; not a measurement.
{"property": "how strain changes a point defect's energies", "host": "bixbyite Y2O3", "formula": "Y2O3", "defect": "Si on a site of Y paired with an interstitial H", "symbol": "Si_Y–H_i", "method": "Plane-wave PAW DFT, in a supercell of 160 sites with one k-point away from Γ, Gaussian smearing of 0.01 eV and no symmetry, at 0 K and without vibrations, dispersion or spin–orbit coupling. Each charge starts from its own lowest site, structure and spin, which a search of many sites, rebonded shapes and random moves had found in r²SCAN and HSE06, without strain and with an older build. HSE06 relaxed the atoms to 0.005 eV/Å without strain, and to 0.01 at each strain of the series. DD-r²SCAN and r²SCAN each moved the atoms again, without strain. Each method has its own lattice and elastic constants, and its cutoff's middle is 510 eV in HSE06, 570 eV in DD-r²SCAN and 570 eV in r²SCAN. DD-r²SCAN is a dielectric-dependent global hybrid on r²SCAN, whose 26.7% of exact exchange is the inverse of r²SCAN's optical permittivity. Each relaxed cell was searched for lower electronic states. A strained one starts from the unstrained structure and magnetic order, so another form may come lower under strain. Dipoles come from the stress less the perfect supercell's, averaged over the defect's own symmetry. Charged formation energies have Kumagai and Oba's correction, with r²SCAN's static permittivity and its slope in the strain. Their dipoles take the band edge's own slope, in place of the program's estimated offset.", "known_error": "Against measurements, and as a share of their mean size, HSE06 missed the volumes of 12 dopants in Si, Ge, GaAs and diamond by 20% on average, the pressure shifts of 16 levels in Si, Ge, GaAs and InP by 19%, and the traceless dipoles of 6 defects in Si and diamond by 26%, with every clear sign right. Most of those levels' shifts are largely the band's own. No other host was checked, and so no oxide or nitride.", "definitions": "Strain and stress are positive in tension. The conventional cell's a lies along x and its b in the plane of x and y, and tensors are listed as xx, yy, zz, yz, xz and xy. The elastic dipole is minus the formation energy's slope in the strain, with the atoms' chemical potentials fixed. The relaxation volume is that energy's slope in the pressure, where 1 Å³ is 6.24 meV/GPa. It's the crystal's change of volume at a fixed number of sites. An atom's listed neighbours are only its nearest, and may leave out bonds that are over about a tenth longer. A charged defect's values depend on where its electrons go, and have the Fermi level tied to the valence band's top unless they name the conduction band. Where a strain splits either edge, dipoles and slopes take its mean, while the series takes the highest valence state and the lowest conduction one. Under biaxial strain the crystal is a film on the named plane with a free face, and under uniaxial stress a bar along the named direction with free sides, both by linear elasticity. Slopes are for the printed orientation under each equivalent plane or direction. The series takes at each sign the one that lowers the energy most, as if the defect could turn. Each charge is oriented and turned by itself, so the difference of two charges' printed slopes needn't be a level's. The values hold only for the printed form and its copies under the host's symmetry. Any form on an unlike site or along an unlike bond wasn't strained, though it can lie close in energy and have slopes of the other sign.", "notes": ["By the search it can also take the charge -2, at which it wasn't strained."], "host_crystal": {"space_group": "Ia-3", "a_b_c_Å": {"HSE06": [10.587, 10.587, 10.587], "DD-r²SCAN": [10.566, 10.566, 10.566], "r²SCAN": [10.609, 10.609, 10.609]}, "volume_per_atom_Å3": {"HSE06": 14.83, "DD-r²SCAN": 14.75, "r²SCAN": 14.93}, "bulk_modulus_GPa": {"HSE06": 149, "DD-r²SCAN": 156, "r²SCAN": 149}, "elastic_constants_in_HSE06_GPa": {"C11": 226, "C12": 110, "C44": 76}, "band_gap_eV": {"HSE06": 5.69, "DD-r²SCAN": 6.87, "r²SCAN": 4.67}, "gap_under_pressure_meV_per_GPa": {"HSE06": 28.9, "DD-r²SCAN": 29.2, "r²SCAN": 27.2}, "dipole_to_add_per_unit_charge_for_the_conduction_band_in_HSE06_eV": [4.3, 4.3, 4.3, 0.0, 0.0, 0.0]}, "states": [{"charge": 2, "net_spin_μB": 0, "structure_in_HSE06": {"point_group_within_0.1_Å": "1", "in_words": "One Si has 4 O at 1.68 to 1.69 Å, and lies 0.34 Å from a site of Y, which in the perfect crystal has 6 neighbours at a mean 2.28 Å. One H lies between the sites, with 1 O at 0.98 Å. One O has 1 H at 0.98 Å, 3 Y at 2.26 to 2.31 Å and 1 O at 2.57 Å, and lies 0.62 Å from a site of O, which in the perfect crystal has 4 neighbours at a mean 2.28 Å. The host's other largest moves are O by 0.75 Å, O by 0.74 Å, O by 0.43 Å and O by 0.37 Å.", "nearest_atoms_Å": ["O -0.43 0.42 -0.39", "H -1.05 0.74 -1.09", "Si 1.48 -1.16 1.48", "O 2.52 -2.11 2.40", "O 0.60 -0.08 2.41", "O 0.62 -2.17 0.46", "O 2.49 -0.18 0.55", "O -2.17 0.10 -2.27", "Y -1.16 -1.58 -1.13", "Y 1.52 1.55 -0.84", "Y -1.16 1.50 1.51", "O -0.31 -2.71 3.26"]}, "Bader_charges_and_volumes_in_HSE06": "Si +3.27 e and 3.1 Å³; H +0.59 e and 1.6 Å³; O -1.39 e and 14.4 Å³; the perfect host's O -1.49 e and 16.2 Å³; the perfect host's Y +2.23 e and 12.8 Å³", "elastic_dipole_eV": {"HSE06": [-10.4, -6.4, -7.5, -1.2, -1.6, 1.0], "DD-r²SCAN": [-11.5, -7.6, -8.7, -1.4, -1.5, 1.0], "r²SCAN": [-10.7, -6.9, -8.1, -1.4, -1.5, 1.0]}, "relaxation_volume_Å3": {"HSE06": -8.7, "DD-r²SCAN": -9.5, "r²SCAN": -9.2}, "relaxation_volume_with_the_Fermi_level_at_the_conduction_band_Å3": {"HSE06": 0.6, "DD-r²SCAN": -0.2, "r²SCAN": -0.5}, "slopes_of_the_formation_energy": {"meV_per_%_of_biaxial_strain": {"(0 0 1)": {"HSE06": 94, "DD-r²SCAN": 104, "r²SCAN": 95}, "(0 1 0)": {"HSE06": 117, "DD-r²SCAN": 127, "r²SCAN": 119}, "(1 0 0)": {"HSE06": 38, "DD-r²SCAN": 48, "r²SCAN": 42}}, "meV_per_%_of_strain_under_uniaxial_stress": {"[1 1 0]": {"HSE06": 26, "DD-r²SCAN": 30, "r²SCAN": 27}, "[1 -1 0]": {"HSE06": 49, "DD-r²SCAN": 54, "r²SCAN": 50}, "[1 0 -1]": {"HSE06": 28, "DD-r²SCAN": 33, "r²SCAN": 30}, "[1 0 1]": {"HSE06": 66, "DD-r²SCAN": 70, "r²SCAN": 66}, "[0 1 -1]": {"HSE06": 0, "DD-r²SCAN": 3, "r²SCAN": 1}, "[0 1 1]": {"HSE06": 30, "DD-r²SCAN": 36, "r²SCAN": 33}}}}, {"charge": 0, "net_spin_μB": 0, "structure_in_HSE06": {"point_group_within_0.1_Å": "3", "in_words": "One Si has 1 H at 1.45 Å and 3 O at 1.67 Å, and lies 0.47 Å from a site of Y, which in the perfect crystal has 6 neighbours at a mean 2.28 Å. One H lies between the sites, with 1 Si at 1.45 Å. The host's other largest moves are O by 0.46 Å, O by 0.46 Å, O by 0.46 Å and O by 0.44 Å.", "nearest_atoms_Å": ["Si 0.42 0.42 -0.42", "H -0.42 -0.42 0.42", "O -0.57 1.34 -1.40", "O 1.40 -0.57 -1.34", "O 1.34 1.40 0.57", "O -1.45 -1.63 -1.47", "O -1.62 1.47 1.45", "O 1.47 -1.45 1.62"]}, "Bader_charges_and_volumes_in_HSE06": "Si +3.15 e and 3.4 Å³; H -0.71 e and 9.5 Å³", "elastic_dipole_eV": {"HSE06": [1.4, 1.4, 1.4, -2.3, -2.3, 2.3], "DD-r²SCAN": [0.8, 0.8, 0.8, -2.3, -2.3, 2.3], "r²SCAN": [0.9, 0.9, 0.9, -2.1, -2.1, 2.1]}, "relaxation_volume_Å3": {"HSE06": 1.5, "DD-r²SCAN": 0.9, "r²SCAN": 0.9}, "slopes_of_the_formation_energy": {"meV_per_%_of_biaxial_strain": {"(0 0 1), (0 1 0), (1 0 0)": {"HSE06": -15, "DD-r²SCAN": -8, "r²SCAN": -9}}, "meV_per_%_of_strain_under_uniaxial_stress": {"[1 1 0], [1 0 -1], [0 1 -1]": {"HSE06": -33, "DD-r²SCAN": -31, "r²SCAN": -29}, "[1 -1 0], [1 0 1], [0 1 1]": {"HSE06": 22, "DD-r²SCAN": 24, "r²SCAN": 22}}}}], "levels": [{"transition": "(+2/0)", "notes": ["These charges' lowest forms are different centres, on unlike sites. So this level and its shifts hold only if the defect can move from one to the other."], "above_the_valence_band_eV": {"HSE06": 3.6, "DD-r²SCAN": 4.34, "r²SCAN": 2.79}, "growth_of_its_distance_from_the_valence_band_meV_per_GPa": {"HSE06": 32, "DD-r²SCAN": 32, "r²SCAN": 32}, "growth_of_its_distance_from_the_conduction_band_meV_per_GPa": {"HSE06": -3, "DD-r²SCAN": -3, "r²SCAN": -5}}], "agreement_of_the_methods": "Each of the defect's volumes and slopes has 3 methods. Of the 15 that aren't close to zero, they agree on every sign, and their range is a median 13% of the largest size. They agree on the order of the charges' volumes.", "series_in_HSE06": {"hydrostatic_pressure": {"volume_change_%": [-1.5, 0.0, 1.5], "pressure_GPa": [2.31, 0.0, -2.16], "band_gap_eV": [5.75, 5.685, 5.621], "charge_+2": {"change_in_formation_energy_meV": [-126, 0, 108], "the_same_at_the_conduction_band_meV": [4, 0, -20], "mean_distance_from_Si_to_its_4_nearest_O_Å": [1.678, 1.68, 1.683], "mean_distance_from_H_to_its_1_nearest_O_Å": [0.981, 0.981, 0.981]}, "charge_0": {"change_in_formation_energy_meV": [14, 0, -28], "mean_distance_from_Si_to_its_1_nearest_H_Å": [1.45, 1.453, 1.455], "mean_distance_from_H_to_its_1_nearest_Si_Å": [1.45, 1.453, 1.455]}, "(+2/0)_between_different_centres_above_the_valence_band_eV": [3.672, 3.602, 3.534]}, "biaxial_strain_on_(0 0 1)_unless_another_is_named": {"strain_%": [-2.0, -1.0, 0.0, 1.0, 2.0], "stress_GPa": [-4.82, -2.34, 0.0, 2.22, 4.31], "volume_change_per_unit_strain": 1.02, "band_gap_eV": [5.732, 5.714, 5.685, 5.617, 5.537], "rise_of_the_valence_top_beyond_its_mean_slope_meV": [33, 13, 0, 23, 56], "charge_+2": {"plane": ["(0 1 0)", "(0 1 0)", null, "(1 0 0)", "(1 0 0)"], "change_in_formation_energy_meV": [-205, -99, 0, 69, 139], "the_same_at_the_conduction_band_meV": [-112, -42, 0, -68, -157], "mean_distance_from_Si_to_its_4_nearest_O_Å": [1.676, 1.678, 1.68, 1.681, 1.682], "mean_distance_from_H_to_its_1_nearest_O_Å": [0.988, 0.984, 0.981, 0.982, 0.983]}, "charge_0": {"change_in_formation_energy_meV": [-9, 5, 0, -24, -65], "mean_distance_from_Si_to_its_1_nearest_H_Å": [1.45, 1.451, 1.453, 1.455, 1.457], "mean_distance_from_H_to_its_1_nearest_Si_Å": [1.45, 1.451, 1.453, 1.455, 1.457]}, "(+2/0)_between_different_centres_above_the_valence_band_eV": [3.7, 3.654, 3.602, 3.556, 3.5]}, "uniaxial_stress_along_[1 1 0]_unless_another_is_named": {"strain_%": [-1.0, 0.0, 1.0], "stress_GPa": [-1.86, 0.0, 1.8], "volume_change_per_unit_strain": 0.41, "band_gap_eV": [5.696, 5.685, 5.658], "rise_of_the_valence_top_beyond_its_mean_slope_meV": [5, 0, 8], "charge_+2": {"direction": ["[1 0 1]", null, "[0 1 -1]"], "change_in_formation_energy_meV": [-58, 0, 14], "the_same_at_the_conduction_band_meV": [-37, 0, -41], "mean_distance_from_Si_to_its_4_nearest_O_Å": [1.679, 1.68, 1.681], "mean_distance_from_H_to_its_1_nearest_O_Å": [0.983, 0.981, 0.983]}, "charge_0": {"direction": ["[1 -1 0]", null, "[1 1 0]"], "change_in_formation_energy_meV": [-25, 0, -38], "mean_distance_from_Si_to_its_1_nearest_H_Å": [1.452, 1.453, 1.453], "mean_distance_from_H_to_its_1_nearest_Si_Å": [1.452, 1.453, 1.453]}, "(+2/0)_between_different_centres_above_the_valence_band_eV": [3.618, 3.602, 3.576]}}, "run_times": ["HSE06 relaxation and search for lower states of the perfect supercell, in the DFT code (160 atoms): 39 s on one H200.", "HSE06 relaxation and search for lower states, in the DFT code, 2 runs (161 atoms): 40 to 41 s each on one H100.", "HSE06 relaxations and searches for lower states under strain of the perfect supercell, in the DFT code, 6 runs (160 atoms): 63 to 134 s each on one H200.", "HSE06 relaxations and searches for lower states under strain of the perfect supercell, in the DFT code, 2 runs (160 atoms): 76 to 123 s each on one H100.", "HSE06 relaxations and searches for lower states under strain, in the DFT code, 2 runs (161 atoms): 265 to 282 s each on one H100.", "DD-r²SCAN relaxation and search for lower states of the perfect supercell, in the DFT code (160 atoms): 51 s on one H200.", "DD-r²SCAN relaxation and search for lower states, in the DFT code, 2 runs (161 atoms): 63 to 67 s each on one H100.", "r²SCAN relaxation and search for lower states of the perfect supercell, in the DFT code (160 atoms): 117 s on 16 vCPUs (AMD EPYC).", "r²SCAN relaxation and search for lower states, in the DFT code, 2 runs (161 atoms): 324 to 351 s each on 16 vCPUs (Intel Xeon)."]}